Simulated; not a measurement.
{"material": "One layer of H-MoTe₂ on one polar layer of CuInP₂S₆, in both of its polarities", "series": ["One layer of a semiconductor on one of CuInP₂S₆: the semiconductor, and with it the polar layer's strain changes", "One layer of H-MoTe₂ on one polar layer: the polar layer, and with it that layer's strain changes"], "method": "Plane-wave PAW DFT in VASP, with static nuclei and a dipole correction, for a free-standing stack. It's relaxed in r²SCAN+rVV10 at 600 eV and 6×6 k-points, and again in each of rev-vdW-DF2 and optB86b-vdW, on that method's own lattice. The cell has √3×√3 of the semiconductor, on its own lattice, over 1×1 of the polar layer, which is strained to fit it. Their lattices are 30° apart. HSE06-D3(BJ) gives single points on the r²SCAN+rVV10 structures, at 450 eV and 3×3 k-points. Levels are generalised Kohn–Sham ones, on the mesh and the lines of symmetry, or for HSE06 on its mesh and at the main method's edges and valleys. Spin–orbit coupling is left out unless it's named, and starts with spin were tried in r²SCAN+rVV10. Each layer's type of structure is assumed, and it may never have been made in that form. In each polarity, every registry in which the layers share a threefold axis was roughly relaxed in rev-vdW-DF2, with the semiconductor as it is and turned by 60°, and all methods take the lowest. No lower symmetry was tried. The FFT grids are set by hand, so that compared runs share them, and VASP warns wherever one is under its accurate size.", "definitions": "The binding energy is against the layers alone on the same lattice, per area of one interface, and a spacing is between the facing planes of atoms. The potential's step is the electrostatic potential in the vacuum above less that below, and so is positive where the dipole points up. An electron's vacuum level is that much higher below than above. The polarisation is the dipole per area, which is ε₀ times the step. The moved electrons are those that cross the middle of a gap as the layers are put together. A layer's edge is its highest filled or lowest empty state that lies mostly on its atoms, and is null if under 70% of that state does, if it may be a nearly free state, if the filled and empty bands cross, or if none was among the calculated bands.", "known_errors": ["These junctions weren't checked against measurements. The polar layer's strain moves its band edges, and a real junction would have a moiré in its place.", "These methods' gaps, HSE06's included, are usually under a free layer's quasiparticle gap, so they can close the gap, and move charge across it, where a real junction wouldn't."], "layers_from_the_bottom": [{"layer": "CuInP₂S₆", "structure": "of CuInP₂S₆'s type", "r²SCAN+rVV10": {"own_lattice_constant_A": 6.087, "strain_percent": 0.63, "size_of_its_own_step_V": 0.488}}, {"layer": "H-MoTe₂", "structure": "trigonal prismatic (H)", "r²SCAN+rVV10": {"own_lattice_constant_A": 3.536, "strain_percent": 0.0, "size_of_its_own_step_V": 0.0}}], "polarities": {"its dipole towards the semiconductor, which lies on its side with the Cu": {"binding_energy_meV_per_A2": {"r²SCAN+rVV10": 20.1}, "spacing_A": {"r²SCAN+rVV10": 3.37, "rev-vdW-DF2": 3.29, "optB86b-vdW": 3.29}, "potential's_step_V": {"r²SCAN+rVV10": 0.603, "rev-vdW-DF2": 0.565, "optB86b-vdW": 0.558, "HSE06-D3(BJ)": 0.615}, "electrons_moved_up_to_the_semiconductor_1e12_per_cm2": {"r²SCAN+rVV10": [-2.05]}, "gap_eV": {"r²SCAN+rVV10": 1.191, "rev-vdW-DF2": 0.953, "rev-vdW-DF2 with spin–orbit coupling": 0.829, "optB86b-vdW": 0.965, "HSE06": 1.538}, "valence_and_conduction_edges_against_the_vacuum_above_eV": {"r²SCAN+rVV10": [-5.079, -3.889], "rev-vdW-DF2": [-5.094, -4.141], "rev-vdW-DF2 with spin–orbit coupling": [-4.963, -4.134], "optB86b-vdW": [-5.044, -4.079], "HSE06": [-5.224, -3.686]}, "their_places_in_the_common_cell's_folded_zone": {"r²SCAN+rVV10": ["Γ, with 0% and 100% on the layers from the bottom", "Γ, with 0% and 100% on the layers from the bottom"], "rev-vdW-DF2 with spin–orbit coupling": ["Γ, with 0% and 100% on the layers from the bottom", "Γ, with 90% and 10% on the layers from the bottom"], "HSE06": ["Γ, with 0% and 100% on the layers from the bottom", "Γ, with 0% and 100% on the layers from the bottom"]}, "alignment": {"r²SCAN+rVV10": "straddling, with the valence edge on the semiconductor and the conduction edge on the semiconductor", "rev-vdW-DF2": "staggered, with the valence edge on the semiconductor and the conduction edge on the polar layer", "rev-vdW-DF2 with spin–orbit coupling": "staggered, with the valence edge on the semiconductor and the conduction edge on the polar layer", "optB86b-vdW": "staggered, with the valence edge on the semiconductor and the conduction edge on the polar layer", "HSE06": "straddling, with the valence edge on the semiconductor and the conduction edge on the semiconductor"}, "semiconductor's_valence_and_conduction_edges_over_the_polar_layer's_eV": {"r²SCAN+rVV10": [0.93, -0.06], "rev-vdW-DF2": [0.857, 0.197], "rev-vdW-DF2 with spin–orbit coupling": [0.95, 0.187], "optB86b-vdW": [0.864, 0.194], "HSE06": [1.279, -0.091]}, "semiconductor's_edges_against_the_vacuum_below_the_polar_layer_eV": {"r²SCAN+rVV10": [-5.682, -4.491], "rev-vdW-DF2": [-5.658, -4.509], "rev-vdW-DF2 with spin–orbit coupling": [-5.535, -4.519], "optB86b-vdW": [-5.602, -4.442], "HSE06": [-5.839, -4.3]}}, "its dipole away from the semiconductor, which lies on its side without the Cu": {"binding_energy_meV_per_A2": {"r²SCAN+rVV10": 18.08}, "spacing_A": {"r²SCAN+rVV10": 3.4, "rev-vdW-DF2": 3.29, "optB86b-vdW": 3.29}, "potential's_step_V": {"r²SCAN+rVV10": -0.468, "rev-vdW-DF2": -0.339, "optB86b-vdW": -0.343, "HSE06-D3(BJ)": -0.49}, "electrons_moved_up_to_the_semiconductor_1e12_per_cm2": {"r²SCAN+rVV10": [-0.82]}, "gap_eV": {"r²SCAN+rVV10": 0.613, "rev-vdW-DF2": 0.407, "optB86b-vdW": 0.426, "HSE06": 0.964}, "valence_and_conduction_edges_against_the_vacuum_above_eV": {"r²SCAN+rVV10": [-5.079, -4.466], "rev-vdW-DF2": [-5.097, -4.691], "optB86b-vdW": [-5.047, -4.622], "HSE06": [-5.223, -4.258]}, "their_places_in_the_common_cell's_folded_zone": {"r²SCAN+rVV10": ["Γ, with 0% and 100% on the layers from the bottom", "Γ, with 94% and 6% on the layers from the bottom"], "rev-vdW-DF2 with spin–orbit coupling": ["Γ, with 2% and 98% on the layers from the bottom", "Γ, with 88% and 12% on the layers from the bottom"], "HSE06": ["Γ, with 0% and 100% on the layers from the bottom", "Γ, with 96% and 4% on the layers from the bottom"]}, "alignment": {"r²SCAN+rVV10": "staggered, with the valence edge on the semiconductor and the conduction edge on the polar layer", "rev-vdW-DF2": "staggered, with the valence edge on the semiconductor and the conduction edge on the polar layer", "rev-vdW-DF2 with spin–orbit coupling": "staggered, with the valence edge on the semiconductor and the conduction edge on the polar layer", "optB86b-vdW": "staggered, with the valence edge on the semiconductor and the conduction edge on the polar layer", "HSE06": "staggered, with the valence edge on the semiconductor and the conduction edge on the polar layer"}, "semiconductor's_valence_and_conduction_edges_over_the_polar_layer's_eV": {"r²SCAN+rVV10": [null, 0.578], "rev-vdW-DF2": [1.25, 0.749], "rev-vdW-DF2 with spin–orbit coupling": [1.335, 0.729], "optB86b-vdW": [1.257, 0.739], "HSE06": [1.87, 0.575]}, "semiconductor's_edges_against_the_vacuum_below_the_polar_layer_eV": {"r²SCAN+rVV10": [-4.611, -3.419], "rev-vdW-DF2": [-4.758, -3.603], "rev-vdW-DF2 with spin–orbit coupling": [-4.65, -3.621], "optB86b-vdW": [-4.704, -3.539], "HSE06": [-4.733, -3.194]}}}, "changes_as_the_dipole_turns_towards_the_semiconductor": {"energy_meV_per_A2": {"r²SCAN+rVV10": -2.02, "rev-vdW-DF2": -1.49, "optB86b-vdW": -1.45}, "methods_agree_on_the_lower_polarity": "yes", "potential's_step_V": {"r²SCAN+rVV10": 1.071, "rev-vdW-DF2": 0.904, "optB86b-vdW": 0.901, "HSE06-D3(BJ)": 1.104}, "mean_electrostatic_potential_at_the_semiconductor's_atoms_over_the_polar_layer's_V": {"r²SCAN+rVV10": 0.589, "rev-vdW-DF2": 0.492, "rev-vdW-DF2 with spin–orbit coupling": 0.485, "optB86b-vdW": 0.489, "HSE06": 0.613}, "semiconductor's_valence_edge_over_the_polar_layer's_eV": {"rev-vdW-DF2": -0.394, "rev-vdW-DF2 with spin–orbit coupling": -0.385, "optB86b-vdW": -0.393, "HSE06": -0.592, "methods_agree_on_the_sign": "yes"}, "semiconductor's_conduction_edge_over_the_polar_layer's_eV": {"r²SCAN+rVV10": -0.639, "rev-vdW-DF2": -0.552, "rev-vdW-DF2 with spin–orbit coupling": -0.542, "optB86b-vdW": -0.545, "HSE06": -0.666, "methods_agree_on_the_sign": "yes"}}, "r²SCAN+rVV10_structure_with_the_dipole_towards_the_semiconductor": {"cell_A": [[5.3043, -3.0624, 0.0], [5.3043, 3.0624, 0.0], [0.0, 0.0, 25.0]], "fractional_positions": {"Cu": "0.0000 0.0000 0.4227", "In": "0.3333 0.3333 0.3496", "P": "0.6667 0.6667 0.4032; 0.6667 0.6667 0.3141", "S": "0.6373 0.0016 0.4273; 0.3410 0.9766 0.2932; 0.3612 0.6373 0.4273; 0.6824 0.3410 0.2932; 0.0016 0.3612 0.4273; 0.9766 0.6824 0.2932", "Te": "0.0000 0.0000 0.5621; 0.0000 0.0000 0.7061; 0.3333 0.3333 0.5622; 0.3333 0.3333 0.7062; 0.6667 0.6667 0.5626; 0.6667 0.6667 0.7060", "Mo": "0.6663 0.0008 0.6342; 0.0008 0.3329 0.6342; 0.3329 0.6663 0.6342"}}, "run_times": ["r²SCAN+rVV10 relaxation in VASP, 2 runs (3 atoms): 48 to 109 s each on 8 vCPUs (AMD EPYC, Intel Xeon).", "r²SCAN+rVV10 relaxation in VASP, 3 runs (10 atoms): 702 to 1,347 s each on 16 vCPUs (AMD EPYC).", "rev-vdW-DF2 relaxation in VASP, 3 runs (3 to 10 atoms): 74 to 814 s each on 8 vCPUs (AMD EPYC).", "rev-vdW-DF2 relaxation in VASP, 14 runs (19 atoms): 346 to 1,782 s each on 16 vCPUs (AMD EPYC, Intel Xeon).", "r²SCAN+rVV10 relaxation in VASP, 2 runs (19 atoms): 744 to 1,420 s each on 32 vCPUs (AMD EPYC, Intel Xeon).", "r²SCAN+rVV10 single point and bands in VASP, 2 runs (19 atoms): 1,410 to 1,412 s each on 32 vCPUs (AMD EPYC).", "r²SCAN+rVV10 single points in VASP (9 atoms): 722 s on 16 vCPUs (Intel Xeon).", "rev-vdW-DF2 single point and bands in VASP, 2 runs (19 atoms): 572 to 1,221 s each on 32 vCPUs (AMD EPYC, Intel Xeon).", "rev-vdW-DF2 single point and bands with spin–orbit coupling in VASP, 2 runs (19 atoms): 3,436 to 6,027 s each on 32 vCPUs (AMD EPYC).", "rev-vdW-DF2 single points in VASP (9 atoms): 302 s on 8 vCPUs (AMD EPYC).", "optB86b-vdW relaxation in VASP, 3 runs (3 to 10 atoms): 81 to 834 s each on 8 vCPUs (AMD EPYC).", "optB86b-vdW relaxation in VASP, 2 runs (19 atoms): 626 to 1,473 s each on 16 vCPUs (AMD EPYC, Intel Xeon).", "optB86b-vdW single point and bands in VASP, 2 runs (19 atoms): 556 to 566 s each on 32 vCPUs (AMD EPYC, Intel Xeon).", "optB86b-vdW single points in VASP (9 atoms): 332 s on 8 vCPUs (AMD EPYC).", "r²SCAN+rVV10 single points with spin in VASP, 2 runs (19 atoms): 1,224 to 2,216 s each on 32 vCPUs (AMD EPYC, Intel Xeon).", "r²SCAN+rVV10 single points of the layers, together and alone, in VASP, 2 runs (19 atoms): 558 to 975 s each on 32 vCPUs (AMD EPYC).", "HSE06-D3(BJ) single point in VASP, 2 runs (19 atoms): 762 to 1,718 s each on 32 vCPUs (AMD EPYC)."]}